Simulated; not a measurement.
{"formula": "CmAtBr2", "space_group": "C2/m", "property": "effective masses", "method": {"name": "r²SCAN+rVV10 without spin–orbit coupling or phonons, as the bare bands' conductivity masses, averaged over each edge's carriers at 300 K", "program": "The DFT code and BoltzTraP2 26.3.1", "known_error": "We have no test on magnets or on bands as narrow as its electrons', whose masses depend strongly on the functional, and whose real carriers often hop as small polarons."}, "notes": ["The layers lie in the ab plane.", "A carrier's mass is the harmonic mean over directions.", "The distance to the next band is the least at one k-point, among the states within 0.1 eV of the edge.", "The moments are held in their order, which a real crystal may have lost at 300 K. Another order, even of nearly the same energy, can halve or double a heavy mass.", "Values are capped at 50 mₑ. A heavier mass is only rough, and the interpolation's noise can make it far too light.", "In reality an actinide's 5f bands are much changed by spin–orbit coupling and by correlation, which are left out, so the figures for any edge that is made of them are only a rough guide.", "Coordinates of k are in the reciprocal axes of the conventional cell.", "The remaining notes are on the crystal's structure and ground state.", "Nearly all the compounds of At and Cm from which the hull is built are copies of like elements' compounds, so a missing competing phase is likelier than usual.", "Spin–orbit coupling, left out unless a result names it, is strong in At. In our r²SCAN tests it raised four astatides' formation energies by 0.2 eV per At atom, lowered KAtF₄'s by as much, and narrowed the astatides' gaps by up to 0.9 eV.", "The gap of a halide in r²SCAN+rVV10 is typically 25 to 35% too narrow, by our tests.", "With spin–orbit coupling a gap in r²SCAN+rVV10 is usually too narrow, so it needn't be nearer the real one than the gap without.", "r²SCAN+rVV10 can choose the wrong magnetic order, or give one to a crystal that really has none."], "caution": "Some of these results are doubtful; see the notes after them.", "structure": {"cell": {"a": 7.19, "b": 13.418, "c": 6.893, "beta": 104.36}, "sites": [["Cm", "4g", 0, 0.1673, 0], ["At", "4i", 0.235, 0, 0.2816], ["Br", "8j", 0.2678, 0.1836, 0.7572]], "relaxed_in": "r²SCAN+rVV10", "starting_structure": "a guess, made by putting other elements into another crystal's structure, with its cell estimated from like compounds, by learned potentials and a fit to DFT's volumes"}, "values": {"electron_mass_mₑ": "over 50", "electron_masses_by_direction_mₑ": {"at 3° from a": "over 50", "along b": "over 50", "at 3° from the normal to the ab plane": "over 50"}, "electron_mass_within_layers_mₑ": "over 50", "electron_density_of_states_mass_mₑ": 28, "effective_density_of_conduction_states_at_300_K_per_cm3": 3.6e+21, "conduction_bottom_at": "zone-boundary point k = (0, 1, 0.5)", "distance_to_the_next_conduction_band_of_its_spin_eV": 0.03, "hole_mass_mₑ": 1.0, "hole_masses_by_direction_mₑ": {"along [101]": 0.45, "along b": 1.8, "at 2° from [10−1]": 6.2}, "hole_mass_within_layers_mₑ": 1.3, "hole_density_of_states_mass_mₑ": 1.5, "effective_density_of_valence_states_at_300_K_per_cm3": 4.6e+19, "valence_top_at": "Γ", "distance_to_the_next_valence_band_of_its_spin_eV": 0.11}, "ground_state": {"method": "r²SCAN+rVV10", "program": "dft", "energy_above_hull_meV_per_atom": 41, "magnetic_order": "antiferromagnetic"}, "notes_on_the_results": {"notes": ["Electrons, whose edge lies at the zone-boundary point k = (0, 1, 0.5): 90 mₑ at 3° from a, 100 along b and 330 at 3° from the normal to the ab plane, with a harmonic mean of 130. Within the layers the mass runs from 90 mₑ along a to 100 along b, with a harmonic mean of 96. Their density-of-states mass, with all bands and valleys, is 27.5 mₑ. At the edge's own wavevector, the next band of its spin lies 0.12 eV higher. Among the states within 0.1 eV of the edge, that vertical distance falls to about 0.03 eV.", "HSE06 puts the conduction bottom at zone-boundary point k = (0, 1, 0), so the electrons' masses may differ from these."]}, "run_times": {"this_property": ["r²SCAN+rVV10 single point with band energies, 6 runs (8 atoms, 120 k-points, spin-polarised): from 1.7 min (bands at 96 k-points) to 4.2 min (bands at 320 k-points) on 16 vCPUs (Intel Xeon), summing to 19 min.", "BoltzTraP2, band interpolation and Boltzmann transport (8 atoms, 22 bands, 673 irreducible k-points): 39 s on 4 vCPUs (AMD EPYC).", "Together these used 5.0 vCPU-hours."]}}